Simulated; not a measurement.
{"material": "P-1 HfZrO₄(001) [baddeleyite (001)] on Fm-3m BaF₂(111)", "family": "junctions of semiconductors and insulators", "design": {"substrate": "BaF2", "film": "HfZrO4", "fit": 1}, "method": "One abrupt interface between two stoichiometric slabs in vacuum, at 0 K, with the film strained to the substrate. Indices are on the axes of each space group's standard setting. Each crystal was relaxed beforehand in r²SCAN+rVV10 in VASP. The learned potential PET-MAD ranked its faces and endings, and with D3 chose the arrangement, and but for magnetic metals and some other magnets set the film's thinning and inner displacements and each slab's far face, which DFT holds as they are. r²SCAN+rVV10 in our DFT code (PAW, 480 eV, dipole correction) relaxed up to 6 Å on each side of the interface, and the same atoms of each slab alone, for up to three pairs of endings. The values are those of the pair with the highest work of separation less the cost of its two cuts, which is the potential's less what the bare slabs gain in DFT. Band edges are those of the unstrained bulk crystals in HSE06, plus any spin–orbit shift from r²SCAN in VASP, lined up by the atoms' potentials in each slab's middle, and followed to the interface along any field there.", "check_against_measurements": {"summary": "The valence offsets were compared with published measurements on 103 pairs, whatever face was measured, and the conduction offsets on 40, many of them derived from measured gaps. They were 0.91 and 0.93 eV off (root mean square). Half of the valence offsets were within 0.38 eV, but 19 missed by over 1 eV, and the worst by 3.9 eV. Sorted afterwards, those with a face that is said to be made neutral by a partly filled plane, or with a warning of a field, did no better than predicting no change, and those with a gap of over 6 eV were about 1.2 eV off. The work and the dipole are unchecked. About a fifth of the library was added after this comparison: most of its magnets, ordered alloys and semimetals, every crystal of over 24 atoms, and those with Pr, Nd or a noble gas.", "properties": {"valence offset": {"bar": "missed, with a mean error in a change of 0.92 eV, against a bar of 0.35 and 1.76 for predicting no change", "least_change_taken_as_resolved": "0.95 eV"}, "conduction offset": {"bar": "missed, with a mean error in a change of 0.70 eV, against a bar of 0.35 and 1.42 for predicting no change", "least_change_taken_as_resolved": "0.95 eV"}}}, "known_limit": "Our DFT code often warns that a k-mesh, which is shifted off Γ, lacks the crystal's symmetry. For 107 bulk crystals with that warning, the HSE06 gaps were within 0.1 eV of VASP's. Its effect on the slabs is untested.", "warnings": ["HfZrO₄ is a small ordered cell, which stands for a crystal whose mixed atoms are usually disordered. Its gap and band edges may differ from a random one's by a few tenths of an eV.", "Nothing tests how far the two crystals would react in time, or whether this interface could be grown. Other faces, endings or oxygen contents can give very different values."], "caution": "Some of these results are doubtful; see the notes after them.", "substrate": {"formula": "BaF2", "space_group": "Fm-3m", "lattice_lengths_A": [6.155, 6.155, 6.155], "face": "(111)", "cells_in_the_ending": 1, "outer_planes_before_relaxing": "F, Ba at 0.9 Å, F at 1.8 Å", "on_the_relaxed_bare_face": "each element's outermost atom lies at a depth of 0.0 Å for F and 0.8 Å for Ba", "hse06_gap_eV": 8.84, "r2scan_rvv10_gap_without_spin_orbit_coupling_eV": 7.31, "spin_orbit_coupling_included": true, "bare_ionisation_energy_eV": 8.91, "bare_electron_affinity_eV": 0.08}, "film": {"formula": "HfZrO4", "space_group": "P-1", "lattice_lengths_A": [5.118, 5.194, 5.295], "face": "(001)", "cells_in_the_ending": 1, "outer_planes_before_relaxing": "O, ZrO at 0.8 Å, HfO at 1.6 Å, O₂ at 2.5 Å (the cut goes through a plane of O₂, and leaves it partly filled, with O)", "on_the_relaxed_bare_face": "each element's outermost atom lies at a depth of 0.0 Å for O, 0.9 Å for Zr and 1.2 Å for Hf", "note": "The lattice lengths are the unstrained crystal's, and the bare levels the strained film's.", "hse06_gap_eV": 5.37, "r2scan_rvv10_gap_without_spin_orbit_coupling_eV": 4.29, "spin_orbit_coupling_included": true, "bare_ionisation_energy_eV": 8.37, "bare_electron_affinity_eV": 3.0}, "fit": "3 cells of HfZrO₄(001) on 5 of BaF₂(111), with [110] along [1-21], in 82.0 Å² and 234 atoms; the film is strained by +3.4% and −0.5% in the plane and −1.2% along its normal", "values": {"valence_offset_eV": 2.3, "conduction_offset_eV": -1.17, "work_of_separation_J_per_m2": 1.05, "shortest_distance_across_A": 2.16, "interface_dipole_eV": 1.76, "alignment": "straddling (type I), with the lower conduction edge in HfZrO₄ and the higher valence edge in HfZrO₄"}, "standard_errors": {}, "definitions": {"valence_offset_eV": "The film's valence edge less the substrate's.", "conduction_offset_eV": "The film's conduction edge less the substrate's.", "work_of_separation_J_per_m2": "The energy to part the interface into two relaxed slabs, with the film still strained.", "shortest_distance_across_A": "The shortest distance between an atom of the substrate and one of the film.", "interface_dipole_eV": "How far joining raises the film's levels against the substrate's, from where a common vacuum level puts them."}, "search": ["the learned potential PET-MAD, with D3's dispersion, relaxed 32 placings of 2 pairs of endings, and has a work of separation of 1.08 J/m² for this one", "BaF₂ ends, before relaxing and in one cell of its face, in F, Ba at 0.9 Å, F at 1.8 Å", "HfZrO₄ ends, before relaxing and in one cell of its face, in O, ZrO at 0.8 Å, HfO at 1.6 Å, O₂ at 2.5 Å (the cut goes through a plane of O₂, and leaves it partly filled, with O)", "HfZrO₄'s indices are on its ordered cell's axes, and its (001) is the (001) face of its parent baddeleyite"], "other_endings": ["in the same DFT with HfZrO₄ ending in O, HfO at 0.8 Å, ZrO at 1.5 Å, O₂ at 2.5 Å (the cut goes through a plane of O₂, and leaves it partly filled, with O), which ranks 0.07 J/m² behind: valence offset +3.05 eV, conduction offset −0.42 eV, dipole +2.40 eV and work of separation 1.43 J/m², with a bare ionisation energy of 8.26 eV for HfZrO₄ and Hf–F nearest across (its joined cell's furthest atom, of F, moved 2.18 Å; less sure, for a rearranged joined cell)"], "bonding": "shortest distance across 2.16 Å (Zr–F, the film's atom first); contacts within 1.17 times their covalent radii and 0.7 Å of both atoms' shortest: Zr–F 4.9 per nm² at 2.16–2.27 Å, Hf–F 2.4 per nm² at 2.19–2.37 Å, O–Ba 7.3 per nm² at 2.76–3.17 Å", "structure": {"cell_A": [[0.0, 7.539, 0.0], [-10.881, -3.769, 0.0], [0.0, 0.0, 56.0]], "symbols": "F Ba F F Ba F F Ba F F Ba F F Ba F F Ba F F Ba F F Ba F F Ba F F Ba F F Ba F F Ba F F Ba F F Ba F F Ba F F Ba F F Ba F F Ba F F Ba F F Ba F F Ba F F Ba F F Ba F F Ba F F Ba F F Ba F F Ba F F Ba F F Ba F F Ba F O O Zr Hf O O O O Hf Zr O O O O Zr Hf O O O O Hf Zr O O O O Zr Hf O O O O Hf Zr O O O O Zr Hf O O O O Hf Zr O O O O Zr Hf O O O O Hf Zr O O O O Zr Hf O O O O Hf Zr O O O O Zr Hf O O O O Hf Zr O O O O Zr Hf O O O O Hf Zr O O O O Zr Hf O O O O Hf Zr O O O O Zr Hf O O O O Hf Zr O O O O Zr Hf O O O O Hf Zr O O O O Zr Hf O O O O Hf Zr O O", "substrate_atoms": 90, "positions_from_the_learned_potential_A": [[-8.7, -0.0, 7.52], [-6.53, 1.25, 8.34], [-8.71, 2.51, 9.25], [-6.53, 1.26, 10.99], [-8.71, 2.51, 11.9], [-8.7, -0.0, 12.8], [-8.7, 2.51, 14.57], [-8.7, -0.0, 15.46], [-6.53, 1.26, 16.35], [-8.7, -0.0, 18.13], [-6.53, 1.26, 19.02], [-8.7, 2.51, 19.9], [-6.53, 1.26, 21.68], [-8.73, 2.54, 22.52], [-8.66, 0.03, 23.34], [-8.85, 2.64, 25.28], [-8.42, 0.19, 25.87], [-5.69, 1.57, 26.89], [-4.35, -0.0, 7.52], [-2.18, 1.25, 8.34], [-4.35, 2.51, 9.25], [-2.18, 1.26, 10.99], [-4.36, 2.51, 11.9], [-4.35, -0.0, 12.8], [-4.35, 2.51, 14.57], [-4.35, -0.0, 15.46], [-2.18, 1.26, 16.35], [-4.35, -0.0, 18.13], [-2.18, 1.26, 19.02], [-4.35, 2.51, 19.9], [-2.18, 1.26, 21.68], [-4.33, 2.51, 22.64], [-4.4, -0.02, 23.49], [-2.5, 1.3, 25.14], [-4.17, -0.44, 26.12], [-2.2, 0.11, 27.95], [-6.53, 3.77, 7.52], [-4.36, 5.02, 8.34], [-6.53, -1.26, 9.25], [-4.35, 5.03, 10.99], [-6.53, -1.26, 11.9], [-6.53, 3.77, 12.8], [-6.53, -1.26, 14.57], [-6.53, 3.77, 15.46], [-4.35, 5.03, 16.35], [-6.53, 3.77, 18.13], [-4.35, 5.03, 19.02], [-6.53, -1.26, 19.9], [-4.35, 5.03, 21.68], [-6.5, -1.3, 22.51], [-6.58, 3.68, 23.56], [-6.51, -1.21, 25.15], [-6.8, 3.94, 26.21], [-4.43, 4.45, 25.46], [-10.88, 3.77, 7.52], [-8.71, -2.52, 8.34], [-0.0, 2.51, 9.25], [-8.7, -2.51, 10.99], [-0.0, 2.51, 11.9], [0.0, 0.0, 12.8], [-10.88, -1.26, 14.57], [0.0, 0.0, 15.46], [-8.7, -2.51, 16.35], [0.0, 0.0, 18.13], [-8.7, -2.51, 19.02], [-10.88, -1.26, 19.9], [-8.7, -2.51, 21.68], [-0.03, 2.53, 22.57], [-10.88, -3.74, 23.47], [-10.72, -0.93, 25.25], [-0.21, 0.23, 26.13], [-9.03, -2.32, 26.97], [-2.18, 3.77, 7.52], [-0.0, 5.02, 8.34], [-2.18, 6.28, 9.25], [-10.88, 1.26, 10.99], [-2.18, 6.28, 11.9], [-2.18, 3.77, 12.8], [-2.18, 6.28, 14.57], [-2.18, 3.77, 15.46], [-10.88, 1.26, 16.35], [-2.18, 3.77, 18.13], [0.0, 5.03, 19.02], [-2.18, 6.28, 19.9], [0.0, 5.03, 21.68], [-2.17, 6.29, 22.61], [-2.19, 3.77, 23.46], [-1.92, 5.99, 25.37], [-2.19, 3.57, 26.17], [-9.37, 0.17, 28.1], [-4.36, 5.63, 48.48], [-7.86, -1.68, 48.14], [-2.6, 5.64, 47.57], [-6.05, -1.84, 47.31], [-2.68, -0.03, 46.88], [-5.72, 0.13, 46.45], [-4.08, 5.52, 45.92], [-7.07, -1.83, 45.38], [-3.86, -0.11, 45.05], [-7.25, 0.11, 44.67], [-1.98, -0.29, 44.32], [-5.37, 0.5, 43.71], [-3.94, 5.89, 43.41], [-7.32, -0.84, 42.71], [-2.04, 6.21, 42.45], [-5.42, -1.1, 42.02], [-5.91, 4.42, 41.79], [-5.12, 0.84, 41.07], [-3.55, 6.17, 40.85], [-6.39, -1.18, 40.13], [-3.25, 0.57, 39.9], [-6.63, 0.8, 39.46], [-4.99, 4.08, 39.2], [-4.74, 1.14, 38.48], [-3.33, -1.02, 38.28], [-6.71, -0.19, 37.55], [-5.07, 3.09, 37.29], [-4.82, -0.46, 36.86], [-5.31, 5.06, 36.63], [-4.52, 1.49, 35.91], [-2.95, -0.72, 35.69], [-5.79, -0.54, 34.97], [-6.28, 4.99, 34.74], [-6.03, 1.44, 34.3], [-4.38, 4.72, 34.04], [-4.14, 1.8, 33.35], [-2.72, -0.36, 33.11], [-6.09, 0.42, 32.42], [-4.43, 3.75, 32.09], [-4.19, 0.25, 31.74], [-4.59, 5.73, 31.43], [-7.56, -1.65, 30.78], [-2.34, -0.04, 30.5], [-5.28, 0.18, 29.81], [-5.55, -1.83, 29.54], [-5.44, 2.01, 29.08], [-3.81, 5.52, 28.53], [-7.03, -1.73, 28.23], [-0.73, 1.86, 48.48], [-4.23, 2.09, 48.14], [-9.85, -1.9, 47.57], [-2.42, 1.93, 47.31], [-9.93, -0.03, 46.88], [-2.1, 3.89, 46.45], [-0.46, 1.75, 45.92], [-3.45, 1.94, 45.38], [-0.23, 3.66, 45.05], [-3.62, 3.88, 44.67], [-9.24, -0.29, 44.32], [-1.74, 4.27, 43.71], [-0.31, 2.12, 43.41], [-3.69, 2.93, 42.71], [-9.3, -1.33, 42.45], [-1.79, 2.67, 42.02], [-2.29, 0.65, 41.79], [-1.5, 4.61, 41.07], [-10.81, -1.37, 40.85], [-2.76, 2.59, 40.13], [-10.51, 0.57, 39.9], [-3.01, 4.57, 39.46], [-1.36, 0.31, 39.2], [-1.12, 4.91, 38.48], [-10.59, -1.02, 38.28], [-3.09, 3.58, 37.55], [-1.44, 6.86, 37.29], [-1.19, 3.31, 36.86], [-1.68, 1.3, 36.63], [-0.89, 5.26, 35.91], [-10.21, -0.72, 35.69], [-2.16, 3.23, 34.97], [-2.65, 1.22, 34.74], [-2.4, 5.21, 34.3], [-0.76, 0.95, 34.04], [-0.51, 5.56, 33.34], [-9.98, -0.38, 33.1], [-2.46, 4.19, 32.42], [-0.81, -0.02, 32.13], [-0.57, 3.97, 31.69], [-1.01, 1.94, 31.41], [-3.93, 2.12, 30.82], [-9.6, -0.08, 30.49], [-1.69, 3.93, 29.8], [-2.01, 1.9, 29.51], [-1.82, 5.9, 29.23], [-0.21, 1.79, 28.65], [-3.6, 2.34, 28.26], [-7.99, 1.86, 48.48], [-0.61, 5.86, 48.14], [-6.22, 1.87, 47.57], [-9.68, 1.93, 47.31], [-6.3, 3.73, 46.88], [-9.35, 3.89, 46.45], [-7.71, 1.75, 45.92], [-10.7, 1.94, 45.38], [-7.49, 3.66, 45.05], [-10.88, -3.66, 44.67], [-5.61, 3.48, 44.32], [-8.99, 4.27, 43.71], [-7.57, 2.12, 43.41], [-0.06, 6.7, 42.71], [-5.67, 2.44, 42.45], [-9.05, 2.67, 42.02], [-9.54, 0.65, 41.79], [-8.75, -2.93, 41.07], [-7.18, 2.4, 40.85], [-10.02, 2.59, 40.13], [-6.88, 4.34, 39.9], [-10.26, -2.97, 39.46], [-8.61, 0.31, 39.2], [-8.37, -2.63, 38.48], [-6.96, 2.75, 38.28], [-10.34, 3.58, 37.55], [-8.69, -0.68, 37.29], [-8.44, 3.31, 36.86], [-8.94, 1.3, 36.63], [-8.15, -2.28, 35.91], [-6.58, 3.04, 35.69], [-9.41, 3.23, 34.97], [-9.91, 1.22, 34.74], [-9.66, -2.33, 34.3], [-8.01, 0.95, 34.04], [-7.76, -1.98, 33.33], [-6.34, 3.4, 33.03], [-9.7, -3.36, 32.42], [-8.09, -0.04, 32.1], [-7.85, 3.98, 31.65], [-8.24, 1.93, 31.35], [-0.3, 5.9, 30.82], [-5.9, 3.73, 30.29], [-9.01, 3.92, 29.81], [-9.29, 1.88, 29.47], [-9.05, -1.74, 29.08], [-7.48, 2.01, 28.61], [-0.1, 5.95, 28.22]], "relaxed_positions_A": [[-8.7, -0.0, 7.52], [-6.53, 1.25, 8.34], [-8.71, 2.51, 9.25], [-6.53, 1.26, 10.99], [-8.71, 2.51, 11.9], [-8.7, 0.0, 12.8], [-8.7, 2.51, 14.57], [-8.7, 0.0, 15.46], [-6.53, 1.26, 16.35], [-8.7, 0.0, 18.13], [-6.53, 1.26, 19.02], [-8.7, 2.51, 19.9], [-6.53, 1.26, 21.68], [-8.73, 2.54, 22.52], [-8.64, 0.03, 23.35], [-8.86, 2.65, 25.27], [-8.36, 0.21, 25.89], [-5.71, 1.56, 26.82], [-4.35, -0.0, 7.52], [-2.18, 1.25, 8.34], [-4.35, 2.51, 9.25], [-2.18, 1.26, 10.99], [-4.36, 2.51, 11.9], [-4.35, 0.0, 12.8], [-4.35, 2.51, 14.57], [-4.35, 0.0, 15.46], [-2.18, 1.26, 16.35], [-4.35, 0.0, 18.13], [-2.18, 1.26, 19.02], [-4.35, 2.51, 19.9], [-2.18, 1.26, 21.68], [-4.31, 2.52, 22.65], [-4.41, -0.02, 23.48], [-2.5, 1.32, 25.13], [-4.16, -0.44, 26.11], [-2.21, 0.09, 27.92], [-6.53, 3.77, 7.52], [-4.36, 5.02, 8.34], [-6.53, -1.26, 9.25], [-4.35, 5.03, 10.99], [-6.53, -1.26, 11.9], [-6.53, 3.77, 12.8], [-6.53, -1.26, 14.57], [-6.53, 3.77, 15.46], [-4.35, 5.03, 16.35], [-6.53, 3.77, 18.13], [-4.35, 5.03, 19.02], [-6.53, -1.26, 19.9], [-4.35, 5.03, 21.68], [-6.5, -1.3, 22.5], [-6.59, 3.68, 23.54], [-6.5, -1.23, 25.13], [-6.8, 3.94, 26.17], [-4.41, 4.42, 25.4], [-10.88, 3.77, 7.52], [-8.71, -2.52, 8.34], [-0.0, 2.51, 9.25], [-8.7, -2.51, 10.99], [-0.0, 2.51, 11.9], [0.0, 0.0, 12.8], [-10.88, -1.26, 14.57], [0.0, 0.0, 15.46], [-8.7, -2.51, 16.35], [0.0, 0.0, 18.13], [-8.7, -2.51, 19.02], [-10.88, -1.26, 19.9], [-8.7, -2.51, 21.68], [-0.02, 2.54, 22.59], [-10.88, -3.73, 23.46], [-10.7, -0.91, 25.25], [-0.21, 0.23, 26.12], [-9.03, -2.34, 26.96], [-2.18, 3.77, 7.52], [-0.0, 5.02, 8.34], [-2.18, 6.28, 9.25], [-10.88, 1.26, 10.99], [-2.18, 6.28, 11.9], [-2.18, 3.77, 12.8], [-2.18, 6.28, 14.57], [-2.18, 3.77, 15.46], [-10.88, 1.26, 16.35], [-2.18, 3.77, 18.13], [0.0, 5.03, 19.02], [-2.18, 6.28, 19.9], [0.0, 5.03, 21.68], [-2.17, 6.3, 22.62], [-2.17, 3.78, 23.45], [-1.93, 6.0, 25.33], [-2.17, 3.59, 26.17], [-9.42, 0.14, 28.07], [-4.38, 5.61, 48.44], [-7.88, -1.69, 48.09], [-2.61, 5.63, 47.52], [-6.07, -1.85, 47.26], [-2.69, -0.05, 46.83], [-5.74, 0.11, 46.41], [-4.1, 5.51, 45.87], [-7.09, -1.84, 45.34], [-3.88, -0.12, 45.01], [-7.27, 0.09, 44.63], [-2.0, -0.31, 44.27], [-5.38, 0.48, 43.67], [-3.96, 5.88, 43.36], [-7.33, -0.85, 42.67], [-2.06, 6.2, 42.41], [-5.44, -1.11, 41.97], [-5.93, 4.41, 41.74], [-5.14, 0.83, 41.02], [-3.57, 6.16, 40.8], [-6.41, -1.2, 40.08], [-3.27, 0.56, 39.85], [-6.65, 0.78, 39.42], [-5.0, 4.06, 39.15], [-4.76, 1.12, 38.43], [-3.35, -1.04, 38.23], [-6.73, -0.21, 37.51], [-5.08, 3.07, 37.25], [-4.83, -0.47, 36.81], [-5.33, 5.05, 36.58], [-4.54, 1.47, 35.86], [-2.97, -0.74, 35.64], [-5.8, -0.55, 34.92], [-6.29, 4.97, 34.69], [-6.05, 1.42, 34.26], [-4.4, 4.71, 33.99], [-4.15, 1.78, 33.3], [-2.74, -0.38, 33.07], [-6.11, 0.41, 32.37], [-4.45, 3.73, 32.05], [-4.21, 0.23, 31.7], [-4.6, 5.71, 31.39], [-7.57, -1.67, 30.73], [-2.36, -0.06, 30.47], [-5.28, 0.16, 29.76], [-5.56, -1.85, 29.5], [-5.45, 2.0, 29.04], [-3.83, 5.5, 28.49], [-7.03, -1.71, 28.18], [-0.75, 1.84, 48.44], [-4.25, 2.08, 48.09], [-9.87, -1.91, 47.52], [-2.44, 1.91, 47.26], [-9.95, -0.05, 46.83], [-2.11, 3.88, 46.41], [-0.47, 1.74, 45.87], [-3.46, 1.93, 45.34], [-0.25, 3.65, 45.01], [-3.64, 3.86, 44.63], [-9.25, -0.31, 44.27], [-1.76, 4.25, 43.67], [-0.33, 2.11, 43.36], [-3.71, 2.92, 42.67], [-9.31, -1.34, 42.41], [-1.81, 2.65, 41.97], [-2.3, 0.64, 41.74], [-1.51, 4.6, 41.02], [-10.82, -1.38, 40.8], [-2.78, 2.57, 40.08], [-10.53, 0.56, 39.85], [-3.02, 4.55, 39.42], [-1.38, 0.3, 39.15], [-1.13, 4.89, 38.43], [-10.6, -1.04, 38.23], [-3.1, 3.56, 37.51], [-1.46, 6.84, 37.25], [-1.21, 3.3, 36.81], [-1.7, 1.28, 36.58], [-0.91, 5.24, 35.86], [-10.22, -0.74, 35.64], [-2.18, 3.22, 34.92], [-2.67, 1.2, 34.69], [-2.42, 5.19, 34.26], [-0.77, 0.94, 33.99], [-0.52, 5.55, 33.29], [-10.0, -0.4, 33.06], [-2.48, 4.18, 32.37], [-0.83, -0.04, 32.09], [-0.58, 3.94, 31.64], [-1.04, 1.93, 31.38], [-3.95, 2.1, 30.78], [-9.61, -0.1, 30.46], [-1.71, 3.91, 29.75], [-2.03, 1.88, 29.47], [-1.83, 5.88, 29.2], [-0.23, 1.76, 28.63], [-3.62, 2.32, 28.21], [-8.0, 1.84, 48.44], [-0.62, 5.84, 48.09], [-6.24, 1.86, 47.52], [-9.7, 1.91, 47.26], [-6.32, 3.72, 46.83], [-9.37, 3.88, 46.41], [-7.73, 1.74, 45.87], [-10.72, 1.93, 45.34], [-7.5, 3.65, 45.01], [-10.9, -3.68, 44.63], [-5.63, 3.46, 44.27], [-9.01, 4.25, 43.67], [-7.58, 2.11, 43.36], [-0.08, 6.69, 42.67], [-5.69, 2.43, 42.41], [-9.06, 2.65, 41.97], [-9.56, 0.64, 41.74], [-8.77, -2.94, 41.02], [-7.2, 2.39, 40.8], [-10.03, 2.57, 40.08], [-6.9, 4.33, 39.85], [-10.28, -2.99, 39.42], [-8.63, 0.3, 39.15], [-8.39, -2.65, 38.43], [-6.98, 2.73, 38.23], [-10.36, 3.56, 37.51], [-8.71, -0.7, 37.25], [-8.46, 3.3, 36.81], [-8.95, 1.28, 36.58], [-8.16, -2.3, 35.86], [-6.59, 3.03, 35.64], [-9.43, 3.22, 34.92], [-9.92, 1.2, 34.69], [-9.67, -2.35, 34.26], [-8.03, 0.94, 33.99], [-7.78, -1.99, 33.28], [-6.36, 3.38, 32.98], [-9.72, -3.37, 32.37], [-8.11, -0.06, 32.06], [-7.87, 3.95, 31.6], [-8.26, 1.92, 31.31], [-0.32, 5.89, 30.77], [-5.92, 3.72, 30.25], [-9.02, 3.9, 29.76], [-9.3, 1.86, 29.43], [-9.06, -1.75, 29.04], [-7.5, 1.97, 28.56], [-0.12, 5.94, 28.18]], "largest_force_eV_per_A": 0.06}, "notes_on_the_results": {"warnings": ["HfZrO₄'s bare levels, and so the dipole, are those of its partly filled plane, and may be far from a real surface's. So may the line-up, where the crystals hardly bond.", "The joined cell has rearranged, moving an atom of F in BaF₂ by 2.2 Å, and another search could end elsewhere.", "The crystals have begun to react or mix, and the values include that. These atoms have lost at least half of their shortest bonds to their own crystal, and are bonded to the other: 1 F of BaF₂ (from Ba to Zr)."]}, "run_times": ["structure search with the learned potential PET-MAD and D3 (234 atoms): 726 s on 16 vCPUs (AMD EPYC).", "r²SCAN+rVV10 potentials and edges of a bulk crystal in our DFT code, 2 runs (3 to 12 atoms): 6 to 10 s each on 16 vCPUs (AMD EPYC).", "HSE06 band edges of a bulk crystal in our DFT code, 2 runs (3 to 12 atoms): 6 to 9 s each on 16 vCPUs (AMD EPYC).", "r²SCAN+rVV10 relaxation of a slab in our DFT code, 5 runs (90 to 234 atoms): 76 to 1,027 s each on 16 vCPUs (AMD EPYC, Intel Xeon).", "r²SCAN+rVV10 single point of a slab in our DFT code, 5 runs (90 to 234 atoms): 66 to 394 s each on 16 vCPUs (AMD EPYC, Intel Xeon)."]}